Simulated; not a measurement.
{"material": "amorphous Si₄₇Ta₃₃Sc₂₀ oxide", "family": "silicate, aluminate and oxynitride glasses", "design": {"Al": 0, "Mg": 0, "Sr": 0, "La": 0, "Y": 0, "Sc": 20, "Ta": 33, "Ti": 0, "nitrogen": 0}, "nominal_atomic_percent": {"Si": 15.33, "Ta": 10.77, "Sc": 6.53, "O": 67.37}, "method": "One small cell of this glass, which a learned potential quenched from the melt. r²SCAN in the DFT code relaxed the atoms without spin, in a cell whose volume the potential had set, and HSE06 was run on the result. A gap lies between a cell's highest filled and lowest empty levels at Γ, so tail and defect states count. The formation energy is from the elements' crystals and O₂ and N₂ molecules, with no correction. The quench is many orders of magnitude faster than any real melt's, and the glass has no hydrogen or pores, so a deposited film may be denser or lighter. This composition may crystallise or unmix when it is really melted.", "check_against_measurements": "None of these values has been checked against measurements.", "atoms_in_the_cell": {"O": 54, "Sc": 5, "Si": 12, "Ta": 9}, "shows_crystalline_order": false, "formation_energy_ev_per_atom": -3.051, "r2scan_gap_ev": 4.332, "hse06_gap_ev": 5.46, "relaxation": {"converged": true, "steps": 10, "energy_change_ev": -0.228, "largest_force_left_ev_per_angstrom": 0.019}, "structure_from_the_learned_potential": {"cubic_cell_side_angstrom": 10.562, "positions_angstrom": {"O": [[0.217, 8.679, 8.484], [3.184, 7.248, 4.298], [9.415, 6.924, 4.221], [4.667, 1.676, 4.974], [8.559, 2.132, 1.06], [6.176, 6.251, 0.335], [0.767, 0.557, 8.986], [3.521, 4.57, 4.199], [9.136, 9.749, 3.463], [3.442, 2.409, 1.669], [6.049, 8.61, 3.54], [1.506, 3.034, 8.451], [1.083, 7.036, 0.884], [4.536, 9.707, 6.222], [8.013, 9.517, 8.668], [7.632, 1.46, 9.204], [5.62, 5.743, 8.126], [8.138, 10.161, 0.828], [8.814, 9.329, 6.289], [3.149, 1.376, 9.828], [0.756, 9.832, 5.649], [7.973, 6.579, 6.951], [8.721, 6.964, 9.479], [9.525, 1.762, 3.532], [0.672, 5.199, 9.589], [3.336, 9.905, 3.906], [1.404, 2.568, 3.073], [10.352, 7.303, 6.433], [9.729, 1.803, 6.324], [1.059, 8.5, 3.468], [6.722, 0.777, 3.181], [4.507, 1.321, 7.559], [1.924, 1.881, 5.382], [6.76, 0.912, 6.201], [5.317, 6.117, 5.307], [7.602, 4.126, 10.223], [5.846, 3.463, 6.643], [3.356, 6.844, 10.153], [2.068, 9.178, 10.284], [5.002, 6.181, 2.694], [5.903, 8.942, 0.686], [5.527, 1.118, 0.301], [9.641, 3.027, 9.204], [9.726, 5.235, 1.114], [5.338, 9.697, 8.837], [2.714, 9.873, 7.858], [1.037, 2.219, 0.427], [3.219, 8.265, 1.862], [4.555, 3.573, 10.201], [10.271, 4.739, 7.25], [10.533, 4.279, 4.736], [7.915, 4.629, 5.438], [1.763, 4.551, 1.357], [7.899, 7.034, 1.88]], "Sc": [[2.524, 10.528, 5.703], [8.403, 0.591, 7.261], [5.504, 10.281, 4.455], [4.695, 5.474, 9.829], [3.267, 2.697, 3.98]], "Si": [[5.499, 1.924, 6.385], [1.424, 9.638, 8.899], [4.353, 10.246, 7.73], [0.2, 4.022, 8.581], [2.669, 8.497, 3.38], [0.676, 5.515, 0.612], [4.209, 6.007, 4.102], [8.333, 2.66, 10.113], [4.269, 2.121, 0.203], [2.461, 7.808, 0.485], [1.626, 1.817, 9.519], [1.842, 2.956, 1.593]], "Ta": [[6.7, 10.307, 10.12], [6.113, 7.603, 1.993], [9.074, 8.075, 7.834], [8.099, 5.903, 0.294], [8.358, 0.682, 2.426], [0.114, 2.418, 4.841], [9.516, 5.64, 5.662], [10.103, 8.699, 4.69], [6.44, 5.314, 6.533]]}}, "structure_relaxed_by_dft": {"cubic_cell_side_angstrom": 10.562, "positions_angstrom": {"O": [[0.188, 8.713, 8.494], [3.202, 7.24, 4.281], [9.406, 6.863, 4.251], [4.667, 1.634, 4.898], [8.552, 2.133, 1.1], [6.198, 6.201, 0.356], [0.798, 0.558, 9.02], [3.576, 4.573, 4.233], [9.102, 9.711, 3.474], [3.446, 2.44, 1.674], [6.007, 8.62, 3.47], [1.518, 3.042, 8.467], [1.091, 7.056, 0.873], [4.529, 9.689, 6.183], [7.968, 9.498, 8.676], [7.653, 1.453, 9.244], [5.739, 5.736, 8.144], [8.081, 10.158, 0.873], [8.809, 9.353, 6.302], [3.163, 1.385, 9.845], [0.738, 9.871, 5.567], [7.971, 6.634, 6.875], [8.706, 6.922, 9.437], [9.549, 1.722, 3.58], [0.702, 5.194, 9.631], [3.277, 9.892, 3.9], [1.414, 2.595, 3.099], [10.339, 7.337, 6.436], [9.732, 1.825, 6.36], [1.042, 8.406, 3.482], [6.743, 0.782, 3.207], [4.382, 1.342, 7.445], [1.936, 1.9, 5.392], [6.729, 0.985, 6.269], [5.361, 6.178, 5.279], [7.623, 4.126, 10.227], [5.694, 3.517, 6.538], [3.407, 6.795, 10.192], [2.126, 9.144, 10.237], [5.008, 6.164, 2.667], [5.866, 8.877, 0.578], [5.539, 1.095, 0.357], [9.68, 3.022, 9.271], [9.722, 5.26, 1.141], [5.311, 9.816, 8.808], [2.689, 9.868, 7.805], [1.052, 2.236, 0.443], [3.205, 8.264, 1.853], [4.616, 3.55, 10.195], [10.241, 4.764, 7.32], [0.014, 4.269, 4.787], [7.951, 4.559, 5.54], [1.767, 4.573, 1.396], [7.907, 7.094, 1.845]], "Sc": [[2.498, 10.545, 5.686], [8.388, 0.613, 7.272], [5.46, 10.232, 4.427], [4.754, 5.443, 9.812], [3.27, 2.725, 3.986]], "Si": [[5.428, 1.95, 6.329], [1.433, 9.636, 8.887], [4.326, 10.269, 7.677], [0.214, 4.032, 8.622], [2.652, 8.468, 3.369], [0.676, 5.525, 0.647], [4.242, 6.019, 4.083], [8.354, 2.661, 10.146], [4.294, 2.12, 0.214], [2.491, 7.779, 0.466], [1.638, 1.832, 9.539], [1.843, 2.979, 1.617]], "Ta": [[6.698, 10.282, 10.123], [6.114, 7.583, 1.937], [9.063, 8.074, 7.798], [8.116, 5.896, 0.28], [8.367, 0.681, 2.446], [0.115, 2.409, 4.881], [9.513, 5.62, 5.697], [10.095, 8.663, 4.671], [6.428, 5.317, 6.51]]}}, "run_times": ["a learned potential's quench at 7 K/ps in LAMMPS, 4 melts to a run, 4 runs (399 to 402 atoms): 2,852 to 2,898 s each on 4 vCPUs (AMD EPYC).", "a learned potential's quench of 6 small cells in LAMMPS (80 atoms): 245 s on 4 vCPUs (AMD EPYC).", "r²SCAN relaxation, 6 runs (79 to 83 atoms): 32 to 65 s each on 16 vCPUs (AMD EPYC, Intel Xeon).", "r²SCAN single point, 6 runs (79 to 83 atoms): 5 to 6 s each on 16 vCPUs (AMD EPYC).", "HSE06 single point, 6 runs (79 to 83 atoms): 13 to 23 s each on 16 vCPUs (AMD EPYC, Intel Xeon)."]}